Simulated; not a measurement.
{"formula": "La2NiAl7Ge4", "space_group": "P-42_1m", "property": "orbital make-up of the electronic states", "method": {"name": "r²SCAN, with Löwdin's projections of the states", "program": "our DFT code", "known_error": "In our tests on 61 crystals, our DFT code and VASP agreed within 0.05 eV on a centre and 1 point on a share nine times in ten, but another choice of orbitals often changes a share by 10 to 60% of itself, and typically moves a centre by 0.1 eV, or by 0.3 for an early metal's d and 0.7 for a metal's p."}, "notes": ["Our DFT code projects the states on free atoms' orbitals, made orthogonal by Löwdin's method, and our own script averages over energy, so counts and shares are approximate.", "A shell's centre is the mean energy of the middle 80% of its filled states, over all its element's atoms, and its marks are the means around their 10% and 90% points. Its count includes its share of the bonds, so a formally empty shell has one too.", "Energies are from the Fermi level, and states are counted down to −12 eV, or −17 for La 5d, Al 3p, Ge 4s and Ge 4p. A shell may have gaps between its marks, so its centre is a mean and needn't be a level. Weight in a distant band can pull a mark far out, and the centre too.", "Densities of states are of both spins, and are converged to about 5%, except beside narrow peaks and in dips. Those at the Fermi level are averaged over about 0.1 eV, so beside a steep edge they take in its tail.", "The rest of the states lies in shells that aren't named, such as most elements' outer s, or in no orbital, as between the atoms. Most metals' empty p shells aren't projected on, so their neighbours' counts and shares take in part of that weight.", "The d shell of La is wide enough to take in part of the neighbours' states, so its weight in the filled states and at the Fermi level can be too high.", "The f shell of La is empty in the free atom, so its count is mixed in from other states, and its weight in the filled states and at the Fermi level depends much on the projection."], "values": {"filled_shells": {"La 5d": {"electrons_per_atom": 2.2, "centre_eV": -2.89, "lower_mark_eV": -7.7, "upper_mark_eV": -0.8}, "La 4f": {"electrons_per_atom": 0.2, "centre_eV": -1.74, "lower_mark_eV": -5.0, "upper_mark_eV": -0.2}, "Ni 3d": {"electrons_per_atom": 8.9, "centre_eV": -2.78, "lower_mark_eV": -3.9, "upper_mark_eV": -1.9}, "Al 3p": {"electrons_per_atom": 2.0, "centre_eV": -3.99, "lower_mark_eV": -9.3, "upper_mark_eV": -1.1}, "Ge 4s": {"electrons_per_atom": 1.3, "centre_eV": -8.75, "lower_mark_eV": -10.5, "upper_mark_eV": -4.0}, "Ge 4p": {"electrons_per_atom": 3.0, "centre_eV": -3.0, "lower_mark_eV": -6.1, "upper_mark_eV": -1.0}}, "states_at_the_fermi_level_per_eV_per_atom": 0.23, "mean_states_per_eV_per_atom_in_ranges_from_the_fermi_level": {"−1.5 to 0 eV": 0.33, "−0.3 to 0 eV": 0.22, "0 to 0.3 eV": 0.27, "0 to 1.5 eV": 0.4}, "shares_at_the_fermi_level_percent": {"Ge 4p": 30, "Al 3p": 23, "La 5d": 20, "La 4f": 7, "Ni 3d": 3, "Ge 4s": 3, "the rest": 15}, "states_at_the_fermi_level_per_eV_per_atom_of_its_element": {"La 5d": 0.31, "La 4f": 0.1, "Ni 3d": 0.11, "Al 3p": 0.1, "Ge 4s": 0.022, "Ge 4p": 0.24}}, "structure": {"cell": {"a": 5.938, "c": 15.547}, "sites": [["La", "4d", 0, 0, 0.2587], ["Ni", "2a", 0, 0, 0], ["Al", "2c", 0, 0.5, 0.3545], ["Al", "4e", 0.2096, 0.7096, 0.569], ["Al", "4e", 0.2459, 0.7459, 0.9168], ["Al", "4e", 0.2547, 0.7547, 0.0829], ["Ge", "2c", 0, 0.5, 0.1881], ["Ge", "2c", 0, 0.5, 0.8085], ["Ge", "4e", 0.2822, 0.7822, 0.4125]], "relaxed_in": "r²SCAN", "starting_structure": "a guess, made by putting other elements into another crystal's structure, and relaxing or resizing it with learned potentials"}, "ground_state": {"method": "r²SCAN", "program": "our DFT code", "energy_above_hull_meV_per_atom": 12, "magnetic_order": "none"}, "notes_on_the_results": {"notes": ["Within 1.5 eV of the Fermi level the density of states, per eV and atom and averaged over about 0.1 eV, is highest (0.76) at the upper end of that range. Within 1.5 eV of the Fermi level it is lowest (0.15) at +0.40 eV."]}, "run_times": {"this_property": ["Our DFT code, r²SCAN single point with density of states (28 atoms, 108 k-points, 605-point k-mesh for the density of states): 98 s on 16 vCPUs (AMD EPYC)."]}}